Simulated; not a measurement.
{"formula": "Mn4Sb3", "space_group": "C2/m", "property": "Bader charges", "method": {"name": "r²SCAN, with Bader's analysis of the density", "program": "our DFT code", "known_error": "In our tests on over 100 crystals, our DFT code's and VASP's mean charges of an element differed by 0.01 e in the median, and by about 0.3 e at most, in perchlorates, where our DFT code's match a calculation with all the electrons."}, "notes": ["Sites are numbered by element in the order of the structure's list, and are given only where an element's atoms differ by 0.05 e or more.", "A range is over the atoms of one site, which the magnetic order or its distortion makes unlike.", "A Bader charge is not an oxidation state: in a salt it's usually smaller, and in an alloy it also counts how the atoms share the space.", "Our own script averages the atoms' charges, and gives any maximum of the density on a bond between two like atoms of a non-metal or metalloid to those atoms.", "Electrons between the atoms, as in an electride, count as an atom's unless the density has a maximum there.", "The values leave out spin–orbit coupling.", "The remaining notes are on the crystal's structure and ground state.", "r²SCAN can give a metal moments that are too large, or that the real one lacks, and can choose the wrong order.", "r²SCAN's large moments on Mn made several metals' volumes over 5% too large in our tests."], "caution": "The crystal's structure or ground state is in some doubt; see the notes after the results.", "values": {"mean_charges_e": {"Mn": 0.61, "Sb": -0.81}, "charges_of_unlike_sites_e": {"Mn1": 0.68, "Mn2": 0.43, "Mn3": 0.71, "Mn4": {"from": 0.57, "to": 0.64}, "Mn5": {"from": 0.53, "to": 0.6}, "Sb1": {"from": -0.84, "to": -0.74}, "Sb2": -0.92, "Sb3": -0.74}, "mean_basin_volumes_Å3": {"Mn": 14.1, "Sb": 29.7}}, "structure": {"cell": {"a": 14.023, "b": 4.031, "c": 10.669, "beta": 105.49}, "sites": [["Mn", "2a", 0, 0, 0], ["Mn", "2c", 0, 0, 0.5], ["Mn", "4i", 0.2168, 0, 0.1507], ["Mn", "4i", 0.3574, 0, 0.5401], ["Mn", "4i", 0.4279, 0, 0.297], ["Sb", "4i", 0.0607, 0, 0.276], ["Sb", "4i", 0.2021, 0, 0.6559], ["Sb", "4i", 0.3698, 0, 0.0277]], "relaxed_in": "r²SCAN", "starting_structure": "a guess, made by putting other elements into another crystal's structure, and relaxing or resizing it with learned potentials"}, "ground_state": {"method": "r²SCAN", "program": "our DFT code", "energy_above_hull_meV_per_atom": 36, "magnetic_order": "ferrimagnetic"}, "notes_on_the_results": {"notes": ["The remaining notes are on the crystal's structure and ground state.", "In its magnetic order, a distortion shifts atoms by up to 0.06 Å, which is averaged out in the structure that is given."]}, "run_times": {"this_property": ["Our DFT code, r²SCAN single point with Bader charges (14 atoms, 400 k-points, spin-polarised): 4.7 min on 16 vCPUs (Intel Xeon)."]}}